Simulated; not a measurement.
{"title": "Cr dissolved in ordered Ti₂CN", "series": ["Cr in conducting nitrides, between the sites", "Cr in conducting nitrides, on a metal's site", "Guests in ordered Ti₂CN, between the sites", "Guests in ordered Ti₂CN, on the Ti site"], "method": "Plane-wave PAW DFT in our DFT code, in a neutral periodic cell of the ideal crystal, of fixed size, at 0 K, with no zero-point energy or spin–orbit coupling. The learned potential PET-OMat-S 1.0 proposed starting structures, and gives none of the values. r²SCAN relaxed them with quicker settings: a 2×2×2 k-mesh, a smearing of 0.2 eV, coarser grids, larger cores for a host's late metals, and plane waves that fade out around 390 eV. r²SCAN's energies are single points at those structures, on a 6×6×6 mesh (interpolated from a coarser one) with that cutoff at 510 eV and a search for lower electronic and magnetic states, and are extrapolated from a smearing of 0.1 eV to none. PBEsol, RPBE and optB86b-vdW gave single points on the coarse mesh, with spin only where r²SCAN has moments and with those structures stretched to each one's own lattice, and take r²SCAN's correction for the mesh.", "definitions": "A solution energy is that of putting one guest atom in the crystal, and is positive where that costs energy. The guest comes from body-centred cubic Cr, begun antiferromagnetic, whose atoms' moments, in μB, are 2.5 in r²SCAN, 0.0 in PBEsol, 1.4 in RPBE and 0.8 in optB86b-vdW. A removed host atom joins its own pure element (hexagonal close-packed Ti; diamond; N₂ gas), so energies for different sites aren't for one equilibrium. A relaxation volume is by how much the defect would swell the crystal at a fixed shape (which the bulk modulus also assumes), from the cell's pressure. The strain energy is roughly what that swelling would take off the solution energy, and hasn't been taken off.", "known_errors": "These solution energies haven't been checked against measurements. In tests, a final mesh 1.6 times as dense moved 9 solution energies by 0.03 eV on average (0.9% of their size, and 0.06 eV at most). Cells of twice the size moved 15 solution energies by 0.05 eV on average (1.4% of their size, and 0.19 eV at most). VASP in our DFT code's place moved 9 solution energies by 0.01 eV on average (0.3% of their size, and 0.03 eV at most).", "host": {"name": "ordered Ti₂CN", "structure": "rock salt with C and N in the γ-LiFeO₂ order, as a model of the random alloy", "space_group": "I4_1/amd (141)", "r²SCAN lattice constants, Å": [4.272, 4.272, 8.582], "r²SCAN bulk modulus, GPa": 280, "supercell": "128 sites, at least 12.08 Å from their images", "formation energy, eV per atom": {"r²SCAN": -1.54, "PBEsol": -1.47, "RPBE": -1.24, "optB86b-vdW": -1.49}, "r²SCAN mean Bader charges, e": {"Ti": 1.83, "C": -1.9, "N": -1.76}}, "sites": {"on the Ti site": {"solution energy, eV": {"against pure Ti": {"r²SCAN": 2.41, "PBEsol": 2.62, "RPBE": 2.4, "optB86b-vdW": 2.58}}, "agreement": "r²SCAN, PBEsol, RPBE and optB86b-vdW put it from 2.40 to 2.62 eV, a spread of 9% of r²SCAN's value.", "in r²SCAN": {"guest's nearest atoms' distances, Å": {"C": [2.1, 2.12, 2.12], "N": [2.12, 2.12, 2.16]}, "guest's Bader charge, e": 1.46, "guest's Bader volume, Å³": 8.1, "guest's moment, μB": 2.24, "relaxation volume, Å³": -1.5, "those distances in the perfect crystal, Å": {"C": [2.12, 2.14, 2.14], "N": [2.14, 2.14, 2.17]}, "guest's distance from the site, Å": 0.01, "largest move of a host atom, Å": 0.02, "strain energy of the fixed cell, eV": 0.0, "atoms around the guest (x y z from it, Å)": "C 0.00 0.00 2.10; C 0.00 -2.12 -0.04; C 0.00 2.12 -0.04; N -2.12 0.00 -0.04; N 2.12 0.00 -0.04; N 0.00 0.00 -2.16; Ti 0.00 -2.13 2.07; Ti 0.00 2.13 2.07; Ti -2.13 2.12 -0.06; Ti -2.13 -2.12 -0.06; Ti 2.13 -2.12 -0.06; Ti 2.13 2.12 -0.06; Ti -2.14 0.00 2.12; Ti 2.14 0.00 2.12; Ti 0.00 -2.12 -2.15; Ti 0.00 2.12 -2.15; Ti -2.13 0.00 -2.20; Ti 2.13 0.00 -2.20"}}, "added, as an interstitial": {"solution energy, eV": {"r²SCAN": 7.45, "PBEsol": 6.93, "RPBE": 6.76, "optB86b-vdW": 6.89}, "agreement": "r²SCAN, PBEsol, RPBE and optB86b-vdW put it from 6.76 to 7.45 eV, a spread of 9% of r²SCAN's value.", "in r²SCAN": {"form": "The guest lies off the sites, 0.92 Å from the nearest. Empty or shared site: Ti (0.9 Å from the guest). An atom of Ti (1.9 Å from the guest) lies off the sites, 1.87 Å from an atom of N.", "guest's nearest atoms' distances, Å": {"N": [1.82], "C": [1.83, 2.15, 2.16], "Ti": [1.9, 2.32]}, "guest's Bader charge, e": 0.82, "guest's Bader volume, Å³": 8.3, "guest's moment, μB": 0.0, "relaxation volume, Å³": 17.5, "atoms around the guest (x y z from it, Å)": "N 0.00 -1.69 0.67; C 0.00 0.66 -1.70; Ti 0.00 1.37 1.32; C -1.95 0.66 0.64; C 1.95 0.66 0.64; Ti 0.00 -1.60 -1.68; Ti -2.12 0.68 -1.53; Ti 2.12 0.68 -1.53; Ti 2.14 -1.50 0.69; Ti -2.14 -1.50 0.69; N 2.14 -1.51 -1.54; N -2.14 -1.51 -1.54; N 0.00 0.63 3.06; N 0.00 3.10 0.60; Ti 0.00 -1.47 2.84; Ti 0.00 2.82 -1.51", "strain energy of the fixed cell, eV": 0.21}}}, "run_times": ["r²SCAN relaxation of the perfect supercell, in our DFT code (128 atoms): 63 s on 16 vCPUs (AMD EPYC).", "r²SCAN single points at the full cutoff, on the fine mesh with a search for lower electronic states, and on the coarse mesh, in our DFT code (128 atoms): 909 s on 16 vCPUs (AMD EPYC).", "single points in PBEsol, RPBE, optB86b-vdW, in our DFT code (128 atoms): 143 s on 8 vCPUs (AMD EPYC).", "relaxations of a reference crystal or molecule in each functional, in our DFT code, 10 runs (2 to 8 atoms): 5 to 119 s each on 8 vCPUs (AMD EPYC).", "a search for single sites' forms with the learned potential PET-OMat-S 1.0, which only proposes structures (128 atoms): 68 s on 4 vCPUs (AMD EPYC).", "r²SCAN relaxations of one site, in our DFT code (128 atoms): 399 s on 8 vCPUs (Intel Xeon 6975P-C).", "r²SCAN single points at the full cutoff, on the fine mesh with a search for lower electronic states, and on the coarse mesh, in our DFT code, 4 runs (128 to 129 atoms): 32 to 40 s each on one H100.", "single points in PBEsol, RPBE, optB86b-vdW, in our DFT code, 2 runs (128 to 129 atoms): 26 to 70 s each on one H100.", "a search for forms and paths with the learned potential PET-OMat-S 1.0, which only proposes structures (129 atoms): 2,013 s on 8 vCPUs (AMD EPYC).", "a stretch of the search for the lowest path, which is many r²SCAN relaxations and elastic bands, in our DFT code (129 atoms): 830 s on one H100."]}